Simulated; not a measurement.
{"material": "R-3m RbLaS₂(10-14) on P6₃/mmc BaAgSb(11-20)", "family": "junctions of semiconductors and insulators", "design": {"substrate": "BaAgSb", "film": "RbLaS2", "fit": 1}, "method": "One abrupt interface between two stoichiometric slabs in vacuum, at 0 K, with the film strained to the substrate. Indices are on the axes of each space group's standard setting. Each crystal was relaxed beforehand in r²SCAN+rVV10 in VASP. The learned potential PET-MAD ranked its faces and endings, and with D3 chose the arrangement, and but for magnetic metals and some other magnets set the film's thinning and inner displacements and each slab's far face, which DFT holds as they are. r²SCAN+rVV10 in our DFT code (PAW, 480 eV, dipole correction) relaxed up to 6 Å on each side of the interface, and the same atoms of each slab alone, for up to three pairs of endings. The values are those of the pair with the highest work of separation less the cost of its two cuts, which is the potential's less what the bare slabs gain in DFT. Band edges are those of the unstrained bulk crystals in HSE06, plus any spin–orbit shift from r²SCAN in VASP, lined up by the atoms' potentials in each slab's middle, and followed to the interface along any field there.", "check_against_measurements": {"summary": "The valence offsets were compared with published measurements on 103 pairs, whatever face was measured, and the conduction offsets on 40, many of them derived from measured gaps. They were 0.91 and 0.93 eV off (root mean square). Half of the valence offsets were within 0.38 eV, but 19 missed by over 1 eV, and the worst by 3.9 eV. Sorted afterwards, those with a face that is said to be made neutral by a partly filled plane, or with a warning of a field, did no better than predicting no change, and those with a gap of over 6 eV were about 1.2 eV off. The work and the dipole are unchecked. About a fifth of the library was added after this comparison: most of its magnets, ordered alloys and semimetals, every crystal of over 24 atoms, and those with Pr, Nd or a noble gas.", "properties": {"valence offset": {"bar": "missed, with a mean error in a change of 0.92 eV, against a bar of 0.35 and 1.76 for predicting no change", "least_change_taken_as_resolved": "0.95 eV"}, "conduction offset": {"bar": "missed, with a mean error in a change of 0.70 eV, against a bar of 0.35 and 1.42 for predicting no change", "least_change_taken_as_resolved": "0.95 eV"}}}, "known_limit": "Our DFT code often warns that a k-mesh, which is shifted off Γ, lacks the crystal's symmetry. For 107 bulk crystals with that warning, the HSE06 gaps were within 0.1 eV of VASP's. Its effect on the slabs is untested.", "warnings": ["Nothing tests how far the two crystals would react in time, or whether this interface could be grown. Other faces, endings or oxygen contents can give very different values."], "substrate": {"formula": "BaAgSb", "space_group": "P6_3/mmc", "lattice_lengths_A": [4.844, 4.844, 9.208], "face": "(11-20)", "cells_in_the_ending": 1, "outer_planes_before_relaxing": "Ba₂Ag₂Sb₂, Ba₂Ag₂Sb₂ at 2.4 Å", "on_the_relaxed_bare_face": "each element's outermost atom lies at a depth of 0.0 Å for Sb, 0.2 Å for Ba and 0.4 Å for Ag", "hse06_gap_eV": 0.35, "r2scan_rvv10_gap_without_spin_orbit_coupling_eV": 0.26, "spin_orbit_coupling_included": true, "bare_ionisation_energy_eV": 3.38, "bare_electron_affinity_eV": 3.02}, "film": {"formula": "RbLaS2", "space_group": "R-3m", "lattice_lengths_A": [4.295, 4.295, 22.82], "face": "(10-14)", "cells_in_the_ending": 1, "outer_planes_before_relaxing": "RbLaS, S at 0.4 Å", "on_the_relaxed_bare_face": "each element's outermost atom lies at a depth of 0.0 Å for Rb, 0.0 Å for S and 0.3 Å for La", "note": "The lattice lengths are the unstrained crystal's, and the bare levels the strained film's.", "hse06_gap_eV": 3.43, "r2scan_rvv10_gap_without_spin_orbit_coupling_eV": 2.92, "spin_orbit_coupling_included": true, "bare_ionisation_energy_eV": 5.28, "bare_electron_affinity_eV": 1.85}, "fit": "2 cells of RbLaS₂(10-14) on 1 of BaAgSb(11-20), with [1-210] along [1-100], in 77.3 Å² and 108 atoms; the film is strained by +1.4% and −2.3% in the plane and +0.4% along its normal", "values": {"valence_offset_eV": -2.36, "conduction_offset_eV": 0.71, "work_of_separation_J_per_m2": 0.57, "shortest_distance_across_A": 3.07, "interface_dipole_eV": -0.46, "alignment": "straddling (type I), with the lower conduction edge in BaAgSb and the higher valence edge in BaAgSb"}, "standard_errors": {}, "definitions": {"valence_offset_eV": "The film's valence edge less the substrate's.", "conduction_offset_eV": "The film's conduction edge less the substrate's.", "work_of_separation_J_per_m2": "The energy to part the interface into two relaxed slabs, with the film still strained.", "shortest_distance_across_A": "The shortest distance between an atom of the substrate and one of the film.", "interface_dipole_eV": "How far joining raises the film's levels against the substrate's, from where a common vacuum level puts them."}, "search": ["the learned potential PET-MAD, with D3's dispersion, relaxed 32 placings, and has a work of separation of 0.60 J/m² for this one", "BaAgSb ends, before relaxing and in one cell of its face, in Ba₂Ag₂Sb₂, Ba₂Ag₂Sb₂ at 2.4 Å", "RbLaS₂ ends, before relaxing and in one cell of its face, in RbLaS, S at 0.4 Å"], "other_endings": [], "bonding": "shortest distance across 3.07 Å (S–Ba, the film's atom first); contacts within 1.17 times their covalent radii and 0.7 Å of both atoms' shortest: S–Ba 2.6 per nm² at 3.07–3.26 Å, La–Sb 1.3 per nm² at 3.32 Å, Rb–Sb 1.3 per nm² at 3.54 Å, Rb–Ag 1.3 per nm² at 3.56 Å, La–Ag 1.3 per nm² at 3.93 Å", "structure": {"cell_A": [[8.39, 0.0, 0.0], [0.0, 9.208, 0.0], [0.0, 0.0, 56.0]], "symbols": "Ba Ba Ag Ag Sb Sb Ba Ba Ag Ag Sb Sb Ba Ba Ag Ag Sb Sb Ba Ba Ag Ag Sb Sb Ba Ba Ag Ag Sb Sb Ba Ba Ag Ag Sb Sb Ba Ba Ag Ag Sb Sb Ba Ba Ag Ag Sb Sb Ba Ba Ag Ag Sb Sb Ba Ba Ag Ag Sb Sb S Rb La S S Rb La S S Rb La S S Rb La S S Rb La S S Rb La S S Rb La S S Rb La S S Rb La S S Rb La S S Rb La S S Rb La S", "substrate_atoms": 60, "positions_from_the_learned_potential_A": [[4.2, 9.21, 7.72], [4.19, 4.61, 7.73], [1.06, 2.3, 7.99], [7.33, 6.89, 7.98], [1.6, 6.9, 7.55], [6.8, 2.31, 7.55], [8.39, 9.21, 10.08], [8.39, 4.6, 10.09], [5.69, 2.3, 10.08], [2.7, 6.91, 10.08], [5.54, 6.91, 10.07], [2.85, 2.3, 10.07], [4.2, 0.0, 12.51], [4.2, 4.6, 12.51], [1.4, 2.3, 12.51], [6.99, 6.91, 12.51], [1.4, 6.91, 12.51], [6.99, 2.3, 12.51], [8.39, 0.0, 14.94], [8.39, 4.6, 14.94], [5.59, 2.3, 14.94], [2.8, 6.91, 14.94], [5.59, 6.91, 14.94], [2.8, 2.3, 14.94], [4.2, 0.0, 17.36], [4.2, 4.6, 17.36], [1.4, 2.3, 17.36], [6.99, 6.91, 17.36], [1.4, 6.91, 17.36], [6.99, 2.3, 17.36], [8.39, 0.0, 19.78], [8.39, 4.6, 19.78], [5.59, 2.3, 19.78], [2.8, 6.91, 19.78], [5.59, 6.91, 19.78], [2.8, 2.3, 19.78], [4.2, 0.0, 22.2], [4.2, 4.6, 22.2], [1.4, 2.3, 22.2], [6.99, 6.91, 22.2], [1.4, 6.91, 22.2], [6.99, 2.3, 22.2], [8.39, 0.0, 24.62], [8.39, 4.6, 24.62], [5.59, 2.3, 24.62], [2.8, 6.91, 24.62], [5.59, 6.91, 24.62], [2.8, 2.3, 24.62], [4.21, 0.02, 27.08], [4.22, 4.59, 27.05], [1.43, 2.34, 27.02], [6.93, 6.88, 27.04], [1.33, 6.9, 27.04], [7.04, 2.31, 27.08], [8.39, 0.01, 29.47], [8.39, 4.61, 29.58], [5.4, 2.34, 29.29], [3.07, 6.88, 29.11], [5.72, 6.89, 29.48], [2.69, 2.34, 29.45], [2.41, 5.4, 48.45], [4.51, 8.06, 48.42], [4.5, 3.56, 48.16], [6.6, 1.53, 48.11], [4.5, 3.37, 45.36], [6.6, 5.99, 45.21], [6.6, 1.34, 45.24], [4.51, 8.58, 45.04], [2.41, 1.3, 42.31], [4.51, 3.91, 42.11], [4.51, 8.51, 42.11], [6.61, 6.53, 41.9], [4.5, 8.44, 39.18], [6.6, 1.85, 38.98], [6.6, 6.45, 38.98], [4.51, 4.47, 38.78], [2.41, 6.4, 36.04], [4.5, 9.02, 35.96], [4.48, 4.39, 35.87], [6.64, 2.41, 35.72], [4.54, 4.24, 33.03], [2.59, 6.91, 32.65], [2.46, 2.25, 32.73], [4.53, 0.38, 32.8], [6.6, 5.4, 48.45], [0.31, 8.06, 48.42], [0.31, 3.56, 48.16], [2.41, 1.53, 48.11], [0.31, 3.37, 45.36], [2.41, 5.99, 45.21], [2.41, 1.34, 45.24], [0.31, 8.58, 45.04], [6.6, 1.3, 42.31], [0.31, 3.91, 42.11], [0.31, 8.51, 42.11], [2.41, 6.53, 41.9], [0.31, 8.44, 39.18], [2.41, 1.85, 38.98], [2.41, 6.45, 38.98], [0.31, 4.47, 38.78], [6.6, 6.38, 36.09], [0.33, 8.99, 35.85], [0.33, 4.43, 35.83], [2.37, 2.43, 35.68], [0.28, 4.3, 32.79], [6.54, 6.94, 32.9], [6.55, 2.24, 32.93], [0.29, 0.33, 32.51]], "relaxed_positions_A": [[4.2, 9.21, 7.72], [4.19, 4.61, 7.73], [1.06, 2.3, 7.99], [7.33, 6.89, 7.98], [1.6, 6.9, 7.55], [6.8, 2.31, 7.55], [8.39, 9.21, 10.08], [8.39, 4.6, 10.09], [5.69, 2.3, 10.08], [2.7, 6.91, 10.08], [5.54, 6.91, 10.07], [2.85, 2.3, 10.07], [4.2, 0.0, 12.51], [4.2, 4.6, 12.51], [1.4, 2.3, 12.51], [6.99, 6.91, 12.51], [1.4, 6.91, 12.51], [6.99, 2.3, 12.51], [8.39, 0.0, 14.94], [8.39, 4.6, 14.94], [5.59, 2.3, 14.94], [2.8, 6.91, 14.94], [5.59, 6.91, 14.94], [2.8, 2.3, 14.94], [4.2, 0.0, 17.36], [4.2, 4.6, 17.36], [1.4, 2.3, 17.36], [6.99, 6.91, 17.36], [1.4, 6.91, 17.36], [6.99, 2.3, 17.36], [8.39, 0.0, 19.78], [8.39, 4.6, 19.78], [5.59, 2.3, 19.78], [2.8, 6.91, 19.78], [5.59, 6.91, 19.78], [2.8, 2.3, 19.78], [4.2, 0.0, 22.2], [4.2, 4.6, 22.2], [1.4, 2.3, 22.2], [6.99, 6.91, 22.2], [1.4, 6.91, 22.2], [6.99, 2.3, 22.2], [8.39, 0.0, 24.62], [8.39, 4.6, 24.62], [5.59, 2.3, 24.62], [2.8, 6.91, 24.62], [5.59, 6.91, 24.62], [2.8, 2.3, 24.62], [4.21, 0.01, 27.07], [4.21, 4.6, 27.04], [1.42, 2.33, 27.0], [6.95, 6.88, 27.01], [1.33, 6.89, 27.05], [7.05, 2.32, 27.09], [8.41, -0.01, 29.46], [8.41, 4.62, 29.56], [5.36, 2.33, 29.25], [3.08, 6.88, 29.12], [5.73, 6.88, 29.45], [2.68, 2.35, 29.43], [2.4, 5.41, 48.48], [4.5, 8.07, 48.46], [4.5, 3.56, 48.19], [6.6, 1.53, 48.14], [4.49, 3.37, 45.39], [6.6, 6.0, 45.24], [6.6, 1.35, 45.27], [4.5, 8.59, 45.07], [2.4, 1.3, 42.35], [4.5, 3.92, 42.14], [4.5, 8.52, 42.14], [6.6, 6.53, 41.94], [4.5, 8.45, 39.22], [6.6, 1.86, 39.01], [6.6, 6.46, 39.01], [4.5, 4.47, 38.81], [2.4, 6.39, 36.06], [4.48, 9.01, 35.98], [4.48, 4.39, 35.9], [6.63, 2.4, 35.76], [4.54, 4.23, 33.05], [2.58, 6.9, 32.64], [2.46, 2.25, 32.75], [4.53, 0.37, 32.82], [6.59, 5.41, 48.48], [0.31, 8.07, 48.46], [0.3, 3.56, 48.19], [2.4, 1.53, 48.14], [0.3, 3.37, 45.39], [2.4, 6.0, 45.24], [2.4, 1.35, 45.27], [0.3, 8.59, 45.07], [6.59, 1.3, 42.35], [0.3, 3.92, 42.14], [0.3, 8.52, 42.14], [2.4, 6.53, 41.94], [0.3, 8.45, 39.22], [2.4, 1.86, 39.01], [2.4, 6.46, 39.01], [0.31, 4.47, 38.81], [6.6, 6.38, 36.12], [0.32, 8.98, 35.86], [0.32, 4.43, 35.86], [2.36, 2.43, 35.68], [0.27, 4.3, 32.79], [6.52, 6.94, 32.9], [6.55, 2.23, 32.98], [0.28, 0.33, 32.5]], "largest_force_eV_per_A": 0.062}, "run_times": ["structure search with the learned potential PET-MAD and D3 (108 atoms): 193 s on 16 vCPUs (AMD EPYC).", "r²SCAN+rVV10 potentials and edges of a bulk crystal in our DFT code, 2 runs (4 to 6 atoms): 6 s each on 16 vCPUs (AMD EPYC).", "HSE06 band edges of a bulk crystal in our DFT code, 2 runs (4 to 6 atoms): 11 s each on 16 vCPUs (AMD EPYC).", "r²SCAN+rVV10 relaxation of a slab in our DFT code, 3 runs (48 to 108 atoms): 42 to 161 s each on 16 vCPUs (Intel Xeon).", "r²SCAN+rVV10 single point of a slab in our DFT code, 3 runs (48 to 108 atoms): 20 to 142 s each on 16 vCPUs (AMD EPYC)."]}